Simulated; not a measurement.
{"series": "The cleavage of hcp crystals on (0 0 0 1), with Ge on their sites, 1 in 4 cells", "what_changes": "the crystal", "about": "These values are gathered from the members' own records, and the series may have further members that aren't given here. A pair of members is compared in the methods that have both. The methods disagree on it if two put it in opposite orders, each by more than any stated margin, and it's otherwise too close to tell if one is within that margin. Signs are counted likewise. A percentage is null where the mean size is within the margin. Agreement between methods doesn't show that they're right.", "quantities": [{"quantity": "the change in the relaxed work of separation, in eV for each guest", "methods_and_checks": [{"for": ["Co"], "about": "The work of separation is the energy to part the crystal at a cut, per unit area, and so is the sum of the two new faces' energies. The rigid one moves the two sides apart with no atom relaxed, and the traction is its slope with the opening. The relaxed work's change for each guest is the guest's energy on the new face less that in the crystal, which is the segregation energy in Rice and Wang's theory of embrittlement. A negative one weakens the crystal. The number of guests is fixed, as in a fast fracture, and every cell is neutral. PBEsol relaxed a member in VASP 6.6.1 (a patched build), and any other functional is a single point on its structures, strained to its own lattice but for HSE06 and r²SCAN+rVV10. On the cases calculated so far, the main method missed its check against published measurements, most of them taken from abstracts or at second hand: against solutes' measured enthalpies of segregation to elements' surfaces, the sign was right in 63 of 69. The size was off by 85% (0.33 eV) at the median of 30, and typically 1.7 times the measured one, and the order was right in 87% of the pairs whose measurements differ by over 30%."}, {"for": ["Ru"], "about": "The work of separation is the energy to part the crystal at a cut, per unit area, and so is the sum of the two new faces' energies. The rigid one moves the two sides apart with no atom relaxed, and the traction is its slope with the opening. The relaxed work's change for each guest is the guest's energy on the new face less that in the crystal, which is the segregation energy in Rice and Wang's theory of embrittlement. A negative one weakens the crystal. The number of guests is fixed, as in a fast fracture, and every cell is neutral. r²SCAN relaxed a member in VASP 6.6.1 (a patched build), and any other functional is a single point on its structures, strained to its own lattice but for HSE06 and r²SCAN+rVV10. On the cases calculated so far, the main method missed its check against published measurements, most of them taken from abstracts or at second hand: against solutes' measured enthalpies of segregation to elements' surfaces, the sign was right in 63 of 69. The size was off by 85% (0.33 eV) at the median of 30, and typically 1.7 times the measured one, and the order was right in 87% of the pairs whose measurements differ by over 30%."}], "members": [{"member": "Co", "PBEsol": -1.08, "r2SCAN": -1.18, "RPBE": -1.07, "r2SCAN+rVV10": -1.18}, {"member": "Ru", "note": "From either of two starts, a single point for PBEsol's value kept under half the moments of the state that it repeats, so it may be another magnetic state's. From either of two starts, a single point for RPBE's value kept under half the moments of the state that it repeats, so it may be another magnetic state's. r²SCAN gave the host's atoms at the faces moments of up to 0.67 μB, though the crystal isn't a magnet. It tends to overstate metals' magnetism.", "r2SCAN": -1.55, "PBEsol": -1.57, "RPBE": -1.46, "r2SCAN+rVV10": -1.57}], "agreement": {"margin": 0.03, "all methods": {"on_each_member's_sign": {"agree": 2, "disagree": 0}, "on_each_pair's_order": {"agree": 1, "disagree": 0}}, "r2SCAN against PBEsol": {"on_each_member's_sign": {"agree": 2, "disagree": 0}, "on_each_pair's_order": {"agree": 1, "disagree": 0}, "mean_difference": -0.04, "mean_absolute_difference_as_percent_of_the_mean_size": 4.5, "mean_absolute_difference_in_changes_between_members_as_percent_of_their_mean_size": 24.5}, "RPBE against PBEsol": {"on_each_member's_sign": {"agree": 2, "disagree": 0}, "on_each_pair's_order": {"agree": 1, "disagree": 0}, "mean_difference": 0.06, "mean_absolute_difference_as_percent_of_the_mean_size": 4.5, "mean_absolute_difference_in_changes_between_members_as_percent_of_their_mean_size": 20.4}, "r2SCAN+rVV10 against PBEsol": {"on_each_member's_sign": {"agree": 2, "disagree": 0}, "on_each_pair's_order": {"agree": 1, "disagree": 0}, "mean_difference": -0.05, "mean_absolute_difference_as_percent_of_the_mean_size": 3.8, "mean_absolute_difference_in_changes_between_members_as_percent_of_their_mean_size": 20.4}}}, {"quantity": "the change in the peak of the rigid traction, in per cent", "methods_and_checks": [{"for": ["Co"], "about": "The work of separation is the energy to part the crystal at a cut, per unit area, and so is the sum of the two new faces' energies. The rigid one moves the two sides apart with no atom relaxed, and the traction is its slope with the opening. The relaxed work's change for each guest is the guest's energy on the new face less that in the crystal, which is the segregation energy in Rice and Wang's theory of embrittlement. A negative one weakens the crystal. The number of guests is fixed, as in a fast fracture, and every cell is neutral. PBEsol relaxed a member in VASP 6.6.1 (a patched build), and any other functional is a single point on its structures, strained to its own lattice but for HSE06 and r²SCAN+rVV10. On the cases calculated so far, the main method missed its check against published measurements, most of them taken from abstracts or at second hand: against solutes' measured enthalpies of segregation to elements' surfaces, the sign was right in 63 of 69. The size was off by 85% (0.33 eV) at the median of 30, and typically 1.7 times the measured one, and the order was right in 87% of the pairs whose measurements differ by over 30%."}, {"for": ["Ru"], "about": "The work of separation is the energy to part the crystal at a cut, per unit area, and so is the sum of the two new faces' energies. The rigid one moves the two sides apart with no atom relaxed, and the traction is its slope with the opening. The relaxed work's change for each guest is the guest's energy on the new face less that in the crystal, which is the segregation energy in Rice and Wang's theory of embrittlement. A negative one weakens the crystal. The number of guests is fixed, as in a fast fracture, and every cell is neutral. r²SCAN relaxed a member in VASP 6.6.1 (a patched build), and any other functional is a single point on its structures, strained to its own lattice but for HSE06 and r²SCAN+rVV10. On the cases calculated so far, the main method missed its check against published measurements, most of them taken from abstracts or at second hand: against solutes' measured enthalpies of segregation to elements' surfaces, the sign was right in 63 of 69. The size was off by 85% (0.33 eV) at the median of 30, and typically 1.7 times the measured one, and the order was right in 87% of the pairs whose measurements differ by over 30%."}], "members": [{"member": "Co", "PBEsol": -12.2, "r2SCAN": -19.6, "RPBE": -15.7, "r2SCAN+rVV10": -18.7}, {"member": "Ru", "note": "From either of two starts, a single point for PBEsol's value kept under half the moments of the state that it repeats, so it may be another magnetic state's. From either of two starts, a single point for RPBE's value kept under half the moments of the state that it repeats, so it may be another magnetic state's. r²SCAN gave the host's atoms at the faces moments of up to 0.67 μB, though the crystal isn't a magnet. It tends to overstate metals' magnetism.", "r2SCAN": -15.5, "PBEsol": -14.3, "RPBE": -15.1, "r2SCAN+rVV10": -14.8}], "agreement": {"margin": 1.0, "all methods": {"on_each_member's_sign": {"agree": 2, "disagree": 0}, "on_each_pair's_order": {"agree": 0, "disagree": 1}}, "r2SCAN against PBEsol": {"on_each_member's_sign": {"agree": 2, "disagree": 0}, "on_each_pair's_order": {"agree": 0, "disagree": 1}, "mean_difference": -4.3, "mean_absolute_difference_as_percent_of_the_mean_size": 32.5, "mean_absolute_difference_in_changes_between_members_as_percent_of_their_mean_size": 295.2}, "RPBE against PBEsol": {"on_each_member's_sign": {"agree": 2, "disagree": 0}, "on_each_pair's_order": {"agree": 0, "disagree": 0, "too_close_to_tell": 1}, "mean_difference": -2.15, "mean_absolute_difference_as_percent_of_the_mean_size": 16.2, "mean_absolute_difference_in_changes_between_members_as_percent_of_their_mean_size": 128.6}, "r2SCAN+rVV10 against PBEsol": {"on_each_member's_sign": {"agree": 2, "disagree": 0}, "on_each_pair's_order": {"agree": 0, "disagree": 1}, "mean_difference": -3.5, "mean_absolute_difference_as_percent_of_the_mean_size": 26.4, "mean_absolute_difference_in_changes_between_members_as_percent_of_their_mean_size": 285.7}}}]}